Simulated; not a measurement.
{"series": "Paramagnetic Fe on a site of a group-IV crystal, at the charge +2, with S = 1", "what_changes": "the host or the site, and with them perhaps the atom that holds the spin", "about": "These values are gathered from the members' own records, and the series may have further members that aren't given here. A pair of members is compared in the methods that have both. The methods disagree on it if two put it in opposite orders, each by more than any stated margin, and it's otherwise too close to tell if one is within that margin. Signs are counted likewise. A percentage is null where the mean size is within the margin. Agreement between methods doesn't show that they're right.", "quantities": [{"quantity": "the isotropic hyperfine coupling of ⁵⁷Fe, in MHz", "methods_and_checks": ["These are calculated by DFT in VASP, in HSE06, a dielectric-dependent PBE0, r²SCAN and PBEsol, all at HSE06's static structure, with no spin–orbit coupling. Even in the hybrids, a small isotropic part can be off by tens of per cent or more for that reason, as each record's tests on radicals show. Each cell has one k-point. For the same spin density a coupling goes as 1/S. Against measured couplings, HSE06's median error in size was 7% for nuclei other than transition-metal guests' own, which passed our check, and 39% for those, which missed it: d³ and d⁵ ions were too small, and the d⁷ and d⁸ ions of Co, Ni and Cu too large."], "members": [{"member": "Fe_Si(+2) in 3C-SiC", "note": "has opposed spins; its own record has a further note", "HSE06": -7.3, "DD-PBE0": -8.35, "PBEsol": -8.49}, {"member": "Fe_Si(+2) in 4H-SiC", "note": "on the hexagonal site of Si; has opposed spins", "HSE06": -7.54, "DD-PBE0": -8.4, "PBEsol": -8.84}]}, {"quantity": "the net spin in the space that is nearer to the guest than to any other atom, in electrons", "methods_and_checks": ["These are calculated by DFT in VASP, in HSE06, a dielectric-dependent PBE0, r²SCAN and PBEsol, all at HSE06's static structure, with no spin–orbit coupling. Even in the hybrids, a small isotropic part can be off by tens of per cent or more for that reason, as each record's tests on radicals show. Each cell has one k-point. For the same spin density a coupling goes as 1/S. Against measured couplings, HSE06's median error in size was 7% for nuclei other than transition-metal guests' own, which passed our check, and 39% for those, which missed it: d³ and d⁵ ions were too small, and the d⁷ and d⁸ ions of Co, Ni and Cu too large."], "members": [{"member": "Fe_Si(+2) in 3C-SiC", "note": "has opposed spins; its own record has a further note", "HSE06": 2.833, "DD-PBE0": 2.45, "r²SCAN": 2.293, "PBEsol": 1.703}, {"member": "Fe_Si(+2) in 4H-SiC", "note": "on the hexagonal site of Si; has opposed spins", "HSE06": 2.826, "DD-PBE0": 2.447, "r²SCAN": 2.311, "PBEsol": 1.8}], "agreement": {"margin": 0.02, "all methods": {"on_each_member's_sign": {"agree": 2, "disagree": 0}, "on_each_pair's_order": {"agree": 0, "disagree": 0, "too_close_to_tell": 1}}, "DD-PBE0 against HSE06": {"on_each_member's_sign": {"agree": 2, "disagree": 0}, "on_each_pair's_order": {"agree": 0, "disagree": 0, "too_close_to_tell": 1}, "mean_difference": -0.381, "mean_absolute_difference_as_percent_of_the_mean_size": 13.5, "mean_absolute_difference_in_changes_between_members_as_percent_of_their_mean_size": null}, "r²SCAN against HSE06": {"on_each_member's_sign": {"agree": 2, "disagree": 0}, "on_each_pair's_order": {"agree": 0, "disagree": 0, "too_close_to_tell": 1}, "mean_difference": -0.528, "mean_absolute_difference_as_percent_of_the_mean_size": 18.6, "mean_absolute_difference_in_changes_between_members_as_percent_of_their_mean_size": null}, "PBEsol against HSE06": {"on_each_member's_sign": {"agree": 2, "disagree": 0}, "on_each_pair's_order": {"agree": 0, "disagree": 0, "too_close_to_tell": 1}, "mean_difference": -1.08, "mean_absolute_difference_as_percent_of_the_mean_size": 38.1, "mean_absolute_difference_in_changes_between_members_as_percent_of_their_mean_size": null}}}]}